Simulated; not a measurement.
{"formula": "Zr9Zn4O3", "space_group": "P6_3/mmc", "property": "magnetic ground state among collinear orders", "method": {"name": "r²SCAN", "program": "dft", "known_error": "On metals with no moment on V to Ni or in an f shell in our tests, it told rightly whether a magnet has a net moment or is an antiferromagnet in 4 of 7, gave moments to 7 of 18 that have no magnetic order, and made weak magnets' moments several times too large. Its competing phases and elements may have used any of our builds. Put on one zero, their energies agreed within 0.13 meV per atom in nine of ten, but about one magnetic run in fifty ended in another state."}, "notes": ["The moments are spins alone, and a site's is that within a sphere whose radius is about 0.4 of its atom's shortest bond.", "A label such as Zr1 counts that element's sites, in the structure's order."], "caution": "Some of these results are doubtful; see the notes after them.", "structure": {"cell": {"a": 8.521, "c": 8.42}, "sites": [["Zr", "6h", 0.4508, 0.9016, 0.25], ["Zr", "12k", 0.2085, 0.417, 0.5695], ["Zn", "2a", 0, 0, 0], ["Zn", "6h", 0.1075, 0.215, 0.25], ["O", "6g", 0.5, 0, 0]], "relaxed_in": "r²SCAN", "starting_structure": "a guess, made by putting other elements into another crystal's structure, and relaxing or resizing it with learned potentials"}, "values": {"magnetic_order": "ferromagnetic", "kind_of_order_is_decided_in_this_method": false, "net_moment_μB_per_formula_unit": 1.59, "magnetisation_T": 0.07, "site_moments_μB": {"Zr1": 0.13}, "spin_polarisation_at_fermi_level_percent": -15, "list_of_orders": [{"order": "parallel spins", "energy_meV_per_magnetic_atom": 0}, {"order": "no moments", "energy_meV_per_magnetic_atom": 4.8}]}, "ground_state": {"method": "r²SCAN", "program": "dft", "energy_above_hull_meV_per_atom": 11}, "notes_on_the_results": {"notes": ["By their coarse meshes of k-points, the list's energies can be several meV off.", "The polarisation is averaged over about 0.1 eV, and is negative since it favours the minority spin.", "The magnetic order is undecided, since the lowest states are too close to rank with confidence. One of them has no moments, and the values are for another. The pairs that O bridges at over 140° are Zr–O–Zr at 4.45 Å (180°). DFT often gives a metal weak moments that the real one lacks, so this one's may not be real.", "No state is clearly lower than this one, of those found from eight collinear starts. The list's distances and energies, per magnetic atom, are from rougher runs with fewer k-points, on the structure relaxed from parallel spins. With the two compared states relaxed and with the full k-points, the best other state lies 3.7 meV per magnetic atom higher. Most of the moment lies outside the spheres of the atoms that count as magnetic, so these energies aren't couplings between those atoms' spins. One rougher run, whose opposed spins are slight within the atomic spheres, ended 2.6 meV per magnetic atom above parallel spins, and isn't counted among the other states. The atoms that count as magnetic here are 1/3 of the Zr."]}}